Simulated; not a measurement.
{"formula": "Ra2Pb3O8", "space_group": "C2/m", "property": "band gap", "method": {"name": "HSE06, without phonons or spin–orbit coupling, but for the values that name the coupling", "program": "dft", "known_error": "In our tests on 150 semiconductors to which it gave 1 to 4 eV, HSE06 missed the measured gap by 0.3 eV on average, and was up to about 1 eV too narrow in ionic ones."}, "notes": ["HSE06's band edges were sought on its k-mesh, at points where the ground state's bands lie at or near their edges, and where its own levels pointed to a narrower gap. So a place that symmetry doesn't fix is usually taken from those bands, and is only rough.", "The change that spin–orbit coupling makes to the gap is from HSE06 made self-consistent with it.", "Coordinates of k are in the reciprocal axes of the conventional cell.", "The remaining notes are on the crystal's structure and ground state.", "Nearly all the compounds of Ra from which the hull is built are copies of like elements' compounds, so a missing competing phase is likelier than usual."], "values": {"band_gap_eV": 2.23, "gap_type": "indirect", "valence_top_at": "near k = (0.07, 0.52, 0.03)", "conduction_bottom_at": "Γ", "least_direct_gap_eV": 2.53, "least_direct_gap_at": "Γ", "band_gap_with_spin_orbit_eV": 2.21, "least_direct_gap_with_spin_orbit_eV": 2.45}, "structure": {"cell": {"a": 13.044, "b": 6.838, "c": 5.74, "beta": 110.4}, "sites": [["Ra", "4i", 0.2829, 0, 0.8312], ["Pb", "2a", 0, 0, 0], ["Pb", "4h", 0, 0.2594, 0.5], ["O", "4i", 0.0938, 0, 0.405], ["O", "4i", 0.393, 0, 0.5147], ["O", "8j", 0.0962, 0.2162, 0.8874]], "relaxed_in": "r²SCAN", "starting_structure": "a guess, made by putting other elements into another crystal's structure, with its cell estimated from like compounds, by learned potentials and a fit to DFT's volumes"}, "ground_state": {"method": "r²SCAN", "program": "dft", "energy_above_hull_meV_per_atom": 9, "band_gap_eV": 1.34, "band_gap_with_spin_orbit_eV": 1.33, "magnetic_order": "none"}, "run_times": {"this_property": ["HSE06 single point with band energies (13 atoms, 60 k-points, bands at 5 k-points): 29 s on 32 vCPUs (Intel Xeon).", "HSE06 single point with band energies (13 atoms, 24 k-points, bands at 1 k-point): 19 s on 16 vCPUs (Intel Xeon).", "HSE06+SOC single point with band energies (13 atoms, 24 k-points, bands at 1 k-point): 5.5 min on 32 vCPUs (Intel Xeon).", "Together these used 3.2 vCPU-hours."]}}